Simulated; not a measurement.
{"solid": "Ta2B", "about": "A crystal that was tested as a rival to conductors in their atomic layer deposition. It may be unstable, or no solid at these temperatures. It was relaxed from a database's structure, with no shaking. No other forms were searched, so this needn't be the lowest or the usual one.", "method": "Plane-wave PAW DFT, with no Hubbard U or spin–orbit coupling. rev-vdW-DF2 made the structures, and the other functionals are single points on those. Each energy had a search for lower electronic states, and is extrapolated to no smearing. optB88-vdW is close kin to rev-vdW-DF2, so their agreement shows little, and RPBE has no dispersion, which leaves layered and molecular crystals strained or unbound. Every functional's thermal terms come from rev-vdW-DF2's harmonic phonons (by phonopy), at a fixed volume, with no electronic, magnetic or configurational entropy. Melting, sublimation and other changes of phase are ignored.", "lab_check": "This sort of solid hasn't been checked against measurements here.", "formation_in_eV_an_atom": {"from": "solid Ta and α-boron", "static_energy": {"rev-vdW-DF2": -0.53, "r²SCAN+rVV10": -0.596, "optB88-vdW": -0.496, "RPBE": -0.534}, "agreement_on_that": "The methods agree on the sign, and range over 0.10 eV an atom, or 19% of their mean.", "enthalpy_at_298_K": {"rev-vdW-DF2": -0.54, "r²SCAN+rVV10": -0.606, "optB88-vdW": -0.506, "RPBE": -0.544}, "free_energy_at_200_°C": {"rev-vdW-DF2": -0.526, "r²SCAN+rVV10": -0.592, "optB88-vdW": -0.491, "RPBE": -0.529}, "free_energy_at_300_°C": {"rev-vdW-DF2": -0.523, "r²SCAN+rVV10": -0.589, "optB88-vdW": -0.489, "RPBE": -0.527}, "free_energy_at_400_°C": {"rev-vdW-DF2": -0.521, "r²SCAN+rVV10": -0.587, "optB88-vdW": -0.487, "RPBE": -0.525}}, "in_rev-vdW-DF2": {"space_group": "I4/mcm (140)", "volume_in_Å³_an_atom": 13.58, "shortest_distances_in_Å": {"B–B": 2.438, "B–Ta": 2.474, "Ta–Ta": 2.733}, "structure": {"cell": {"a_Å": 4.759, "b_Å": 4.759, "c_Å": 4.759, "alpha": 105.215, "beta": 105.215, "gamma": 118.367}, "fractional_positions": "Ta 0.1672 0.3328 0.5000; Ta 0.3328 0.8328 0.1657; Ta 0.8328 0.6672 0.5000; Ta 0.6672 0.1672 0.8343; B 0.7500 0.7500 0.0000; B 0.2500 0.2500 0.0000"}, "phonons": {"atoms_in_the_supercell": 36, "highest_in_cm⁻¹_with_no_LO–TO_splitting": 561, "zero_point_energy_in_eV_an_atom": 0.048, "entropy_at_298_K_in_J/K_a_mole_of_formula_units": 79.5}}, "doubts": ["Some of these results are doubtful; see the notes after them."], "notes_on_the_results": {"doubts": ["0.7% of its modes are imaginary, down to 122i cm⁻¹, so either this structure would distort or the supercell or its k-mesh is too small. They count as 50 cm⁻¹, which makes its entropy doubtful."]}, "run_times": ["rev-vdW-DF2 relaxation of a crystal (6 atoms): 12 s on 16 vCPUs (AMD EPYC).", "rev-vdW-DF2 single point, with a search for lower electronic states (6 atoms): 17 s on 16 vCPUs (AMD EPYC).", "r²SCAN+rVV10 single point, with a search for lower electronic states (6 atoms): 30 s on 16 vCPUs (AMD EPYC).", "optB88-vdW single point, with a search for lower electronic states (6 atoms): 20 s on 16 vCPUs (AMD EPYC).", "RPBE single point, with a search for lower electronic states (6 atoms): 12 s on 16 vCPUs (AMD EPYC).", "rev-vdW-DF2 forces for phonopy's finite displacements, in the DFT code (36 atoms): 121 s on 16 vCPUs (AMD EPYC)."]}